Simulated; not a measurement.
{"formula": "Y3GaC", "space_group": "Imma", "property": "plasma frequency and Fermi velocity", "method": {"name": "r²SCAN", "program": "The DFT code and BoltzTraP2 26.3.1", "known_error": "In our tests on 28 metals, its plasma frequencies missed the measured ones by 13% in the median and were mostly too high, most of all in the magnets Fe and FeSn, at 1.7 and 2.6 times the measured."}, "notes": ["BoltzTraP2 interpolated the bands from 2744 irreducible k-points. The sums over the Fermi surface are at 300 K, without spin–orbit coupling. The plasma frequency is Drude's, unscreened. All electrons are taken to have one mean free path λ, which isn't calculated. Correlations that make electrons heavier are left out."], "caution": "Some of these results are doubtful; see the notes after them.", "values": {"plasma_frequency_eV": 1.07, "rms_fermi_velocity_1e5_m_per_s": 3.85, "resistivity_times_mean_free_path_1e-16_ohm_m2": 172, "lowest_plasma_frequency_eV": 1.01, "highest_plasma_frequency_eV": 1.16, "resistivity_times_mean_free_path_along_best_axis_1e-16_ohm_m2": 145, "resistivity_times_mean_free_path_along_worst_axis_1e-16_ohm_m2": 190}, "structure": {"cell": {"a": 6.868, "b": 9.672, "c": 6.847}, "sites": [["Y", "4e", 0, 0.25, 0.0572], ["Y", "8g", 0.25, 0.5292, 0.25], ["Ga", "4e", 0, 0.25, 0.5051], ["C", "4a", 0, 0, 0]], "relaxed_in": "r²SCAN", "starting_structure": "a guess, made by putting other elements into another crystal's structure, and relaxing or resizing it with learned potentials"}, "ground_state": {"method": "r²SCAN", "program": "dft", "energy_above_hull_meV_per_atom": 0, "magnetic_order": "none"}, "notes_on_the_results": {"notes": ["The plasma frequency is 1.16 eV along c, 1.03 along b and 1.01 along a, with a root mean square of 1.07. On their own k-mesh, these sums have 0.067 states per eV and atom at the Fermi level.", "The resistivity times λ is 145 × 10⁻¹⁶ Ω m² along c, 188 along a and 190 along b, with a harmonic mean of 172.", "In this method it has few carriers, whose number rests on a slight overlap of the bands, so these figures are only rough."]}, "run_times": {"this_property": ["r²SCAN single point with band energies, 10 runs (10 atoms, 192 k-points): from 10 s (bands at 64 k-points) to 32 s (bands at 1,372 k-points) on 16 vCPUs (AMD EPYC), summing to 3.0 min.", "BoltzTraP2, band interpolation and Boltzmann transport, 5 runs (10 atoms, 5 bands): from 3 s (64 irreducible k-points) to 46 s (2,744 irreducible k-points) on 4 vCPUs (AMD EPYC), summing to 64 s.", "Together these used 52 vCPU-minutes."]}}